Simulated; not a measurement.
{"material": "amorphous As₁₆Ge₁₄Si₁₁Se₅₉", "family": "chalcogenide glasses", "design": {"Ge": 14, "As": 16, "Sb": 0, "Si": 11, "Ga": 0, "chalcogens": {"Se": 100}}, "nominal_atomic_percent": {"As": 16, "Ge": 14, "Si": 11, "Se": 59.0}, "method": "One small cell of this glass, which a learned potential quenched from the melt. r²SCAN-D3 in the DFT code relaxed the atoms without spin, in a cell whose volume the potential had set, and HSE06 was run on the result. A gap lies between a cell's highest filled and lowest empty levels at Γ. The gap without tail states leaves about four orbitals per hundred atoms out of each band. The formation energy is from the elements' crystals, with no correction. The quench is many orders of magnitude faster than any real melt's, and the glass has no hydrogen or pores, so a deposited film may be denser or lighter. This composition may crystallise or unmix when it is really melted. In tests r²SCAN-D3 lowered the potential's resting cells by 20 to 75 meV/atom, so the potential's structures are approximate.", "check_against_measurements": "None of these values has been checked against measurements.", "atoms_in_the_cell": {"As": 12, "Ge": 11, "Se": 45, "Si": 8}, "shows_crystalline_order": false, "formation_energy_ev_per_atom": -0.174, "r2scan_gap_ev": 0.813, "r2scan_gap_without_tail_states_ev": 1.593, "hse06_gap_ev": 1.202, "hse06_gap_without_tail_states_ev": 2.077, "relaxation": {"converged": true, "steps": 25, "energy_change_ev": -1.592, "largest_force_left_ev_per_angstrom": 0.027}, "structure_from_the_learned_potential": {"cubic_cell_side_angstrom": 13.35, "positions_angstrom": {"As": [[2.355, 5.66, 2.465], [2.093, 9.147, 9.777], [0.299, 11.687, 11.538], [5.525, 4.214, 3.051], [6.545, 8.713, 4.148], [4.351, 2.002, 3.305], [1.904, 11.449, 4.534], [6.55, 5.605, 10.702], [2.987, 9.896, 11.996], [0.455, 7.772, 11.058], [10.315, 1.006, 2.822], [3.873, 5.177, 4.652]], "Ge": [[0.096, 7.716, 4.881], [11.116, 9.589, 6.162], [7.963, 9.452, 0.867], [7.398, 11.908, 1.318], [0.807, 0.336, 2.53], [9.952, 5.668, 10.152], [12.595, 4.342, 3.892], [5.45, 12.186, 5.138], [9.897, 6.953, 4.596], [4.328, 7.64, 4.355], [3.288, 5.695, 10.309]], "Se": [[5.868, 12.415, 12.765], [8.444, 2.42, 2.215], [7.869, 1.743, 10.895], [0.676, 1.9, 11.378], [11.303, 0.732, 9.429], [12.658, 12.879, 0.865], [0.108, 13.098, 4.691], [13.123, 8.761, 7.096], [1.969, 6.253, 12.173], [9.244, 8.266, 6.61], [11.927, 4.457, 9.564], [10.937, 2.49, 4.744], [7.041, 11.219, 6.645], [10.894, 5.256, 2.308], [9.253, 12.397, 3.897], [9.389, 12.606, 0.024], [7.027, 7.597, 2.108], [8.331, 11.81, 9.864], [5.437, 5.372, 6.653], [3.343, 12.387, 6.221], [2.913, 2.843, 5.018], [4.179, 4.861, 1.161], [10.433, 8.03, 10.092], [11.0, 2.668, 12.877], [3.455, 8.606, 6.375], [6.15, 1.049, 4.62], [0.881, 2.586, 1.712], [11.881, 5.871, 5.777], [4.814, 3.918, 10.564], [2.616, 12.231, 11.768], [8.422, 1.188, 7.168], [8.014, 5.172, 8.832], [11.686, 9.249, 3.878], [7.28, 8.807, 11.988], [2.851, 8.03, 2.52], [5.349, 10.639, 3.279], [9.37, 5.604, 12.467], [10.302, 8.914, 0.529], [0.686, 9.507, 12.845], [10.831, 11.763, 7.113], [0.408, 10.793, 9.306], [8.285, 5.047, 4.992], [2.051, 5.657, 8.299], [4.918, 7.44, 9.675], [2.796, 12.437, 2.482]], "Si": [[9.521, 3.905, 3.531], [12.978, 1.653, 0.03], [7.829, 12.971, 11.777], [8.879, 12.505, 6.168], [11.892, 2.505, 10.782], [9.356, 7.872, 12.098], [3.94, 6.757, 7.62], [9.012, 0.572, 9.3]]}}, "structure_relaxed_by_dft": {"cubic_cell_side_angstrom": 13.35, "positions_angstrom": {"As": [[1.804, 5.328, 2.515], [2.986, 9.826, 9.599], [0.366, 11.892, 11.083], [5.052, 3.85, 2.965], [6.111, 8.323, 3.888], [3.765, 1.785, 3.751], [1.787, 11.246, 4.459], [7.373, 6.113, 10.671], [3.22, 10.395, 12.08], [1.389, 8.075, 10.493], [10.1, 0.776, 2.886], [3.536, 5.022, 4.518]], "Ge": [[0.124, 7.082, 6.047], [11.066, 9.274, 6.449], [7.411, 9.655, 0.927], [6.69, 12.172, 1.171], [0.62, 13.239, 2.237], [10.559, 6.009, 10.554], [12.591, 3.955, 4.12], [5.293, 12.064, 5.144], [10.136, 6.889, 4.296], [3.798, 7.544, 4.335], [4.138, 6.121, 10.456]], "Se": [[5.824, 12.307, 12.142], [8.423, 2.269, 2.002], [7.857, 1.788, 10.775], [0.632, 1.756, 11.236], [11.098, 1.917, 8.747], [12.419, 12.61, 0.551], [13.257, 12.817, 4.432], [12.419, 8.151, 8.054], [2.854, 7.044, 12.187], [9.021, 8.246, 6.12], [12.607, 4.882, 10.47], [10.551, 2.369, 4.744], [6.838, 10.991, 6.632], [11.275, 4.765, 2.135], [8.81, 12.28, 3.919], [8.996, 12.614, 0.26], [6.046, 7.75, 1.58], [9.158, 12.005, 10.021], [5.582, 5.519, 6.322], [3.142, 12.532, 6.052], [2.848, 3.011, 5.649], [3.7, 4.636, 1.146], [11.01, 8.287, 11.041], [10.81, 2.305, 12.617], [3.373, 8.632, 6.431], [5.926, 0.867, 4.311], [0.726, 2.174, 1.59], [11.553, 5.367, 5.909], [5.662, 4.407, 11.009], [2.49, 12.655, 11.937], [8.245, 0.999, 7.09], [8.93, 5.353, 8.971], [12.558, 8.971, 4.636], [7.532, 9.099, 11.908], [2.046, 7.683, 2.682], [4.981, 10.444, 3.369], [9.177, 5.694, 12.575], [9.756, 8.901, 1.354], [0.839, 9.705, 12.341], [10.724, 11.593, 7.088], [1.165, 11.234, 8.949], [8.154, 5.275, 4.217], [2.593, 5.752, 8.684], [5.492, 7.747, 9.278], [2.544, 11.896, 2.207]], "Si": [[9.508, 3.858, 3.215], [12.818, 1.405, 13.207], [7.924, 13.002, 11.675], [8.721, 12.273, 6.209], [11.952, 2.687, 10.698], [9.402, 8.083, 12.668], [4.294, 6.847, 7.508], [9.138, 0.779, 9.188]]}}, "run_times": ["a learned potential's quench at 0.5 K/ps in LAMMPS, 4 melts to a run, 4 runs (400 atoms): 6,485 to 6,581 s each on 4 vCPUs (AMD EPYC).", "a learned potential's quench of 6 small cells in LAMMPS (78 atoms): 220 s on 4 vCPUs (AMD EPYC).", "r²SCAN-D3 relaxation, 6 runs (76 to 82 atoms): 81 to 392 s each on 16 vCPUs (AMD EPYC, Intel Xeon).", "r²SCAN-D3 single point, 6 runs (76 to 82 atoms): 10 to 27 s each on 16 vCPUs (AMD EPYC, Intel Xeon).", "HSE06 single point, 6 runs (76 to 82 atoms): 27 to 102 s each on 16 vCPUs (AMD EPYC, Intel Xeon)."]}